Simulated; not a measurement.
{"formula": "CaY2PdO6", "space_group": "P2_1/c", "property": "elastic stiffness", "method": {"name": "r²SCAN, from the stresses under strains of about 1% with the atoms relaxed, at 0 K", "program": "dft", "known_error": "In our tests of r²SCAN on semiconductors and insulators without moments, the bulk modulus was typically 6% from the measured one (167 crystals), and the shear modulus 4%, mostly too high (57)."}, "notes": ["The constants are the independent ones, in Voigt's notation, with x along a and y in the plane of a and b.", "The first three moduli are a polycrystal's, as Hill's means of Reuss's and Voigt's bounds, and they give the sound speeds and the Debye temperature. The hydrostatic bulk modulus is a single crystal's, in the limit of zero pressure. The minimum conductivity is Cahill's estimate of what vibrations alone would carry in the same solid fully disordered, at high temperature, and isn't the crystal's.", "An elastically stable crystal can still have unstable vibrations.", "The remaining notes are on the crystal's structure and ground state.", "In our tests on compounds of Rh, Ir, Pd, Pt or Au with oxygen or a halogen, the gap in r²SCAN was typically 30 to 50% narrower than HSE06's, which may itself be too wide."], "caution": "The crystal's structure or ground state is in some doubt; see the notes after the results.", "structure": {"cell": {"a": 5.441, "b": 5.82, "c": 9.636, "beta": 124.69}, "sites": [["Y", "4e", 0.2643, 0.066, 0.7421], ["Ca", "2a", 0, 0, 0], ["Pd", "2d", 0.5, 0, 0.5], ["O", "4e", 0.1309, 0.0724, 0.2698], ["O", "4e", 0.2554, 0.6765, 0.0567], ["O", "4e", 0.4132, 0.2121, 0.0826]], "relaxed_in": "r²SCAN", "starting_structure": "a guess, made by putting other elements into a known structure and scaling its cell"}, "values": {"bulk_modulus_GPa": 147, "shear_modulus_GPa": 62.7, "young_modulus_GPa": 165, "poisson_ratio": 0.31, "elastically_stable": true, "elastic_constants_GPa": {"C11": 247, "C12": 125, "C13": 93.1, "C22": 270, "C23": 102, "C33": 195, "C44": 67.0, "C55": 44.1, "C66": 87.6, "C15": 8.3, "C25": 30.6, "C35": -0.8, "C46": 2.9}, "density_g_per_cm3": 5.56, "hydrostatic_bulk_modulus_GPa": 143, "bulk_modulus_bounds_GPa": [143, 150], "shear_modulus_bounds_GPa": [59.5, 65.9], "universal_anisotropy_index": 0.59, "bulk_over_shear_modulus": 2.34, "young_moduli_along_x_y_z_GPa": [176, 170, 143], "linear_compressibilities_along_x_y_z_per_TPa": [2.0, 1.72, 3.26], "longitudinal_sound_speed_km_per_s": 6.44, "transverse_sound_speed_km_per_s": 3.36, "mean_sound_speed_km_per_s": 3.76, "debye_temperature_K": 481, "minimum_lattice_thermal_conductivity_W_per_m_K": 1.4}, "ground_state": {"method": "r²SCAN", "program": "dft", "energy_above_hull_meV_per_atom": 62, "magnetic_order": "none"}, "notes_on_the_results": {"notes": ["The remaining notes are on the crystal's structure and ground state.", "The crystal's relaxation moved far from the starting structure."]}, "run_times": {"this_property": ["r²SCAN relaxation in a fixed cell for the elastic constants, 9 runs (20 atoms, 72 k-points): from 11 s (4 steps) to 28 s (5 steps) on 16 vCPUs (AMD EPYC), summing to 2.5 min."]}}